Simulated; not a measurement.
{"material": "Cmcm La₃TaO₇(110) on P6₃/mmc CaIn₂P₂(0001)", "family": "junctions of semiconductors and insulators", "design": {"substrate": "CaIn2P2", "film": "La3TaO7", "fit": 1}, "method": "One abrupt interface between two stoichiometric slabs in vacuum, at 0 K, with the film strained to the substrate. Indices are on the axes of each space group's standard setting. Each crystal was relaxed beforehand in r²SCAN+rVV10 in VASP. The learned potential PET-MAD ranked its faces and endings, and with D3 chose the arrangement, and but for magnetic metals and some other magnets set the film's thinning and inner displacements and each slab's far face, which DFT holds as they are. r²SCAN+rVV10 in our DFT code (PAW, 480 eV, dipole correction) relaxed up to 6 Å on each side of the interface, and the same atoms of each slab alone, for up to three pairs of endings. The values are those of the pair with the highest work of separation less the cost of its two cuts, which is the potential's less what the bare slabs gain in DFT. Band edges are those of the unstrained bulk crystals in HSE06, plus any spin–orbit shift from r²SCAN in VASP, lined up by the atoms' potentials in each slab's middle, and followed to the interface along any field there.", "check_against_measurements": {"summary": "The valence offsets were compared with published measurements on 103 pairs, whatever face was measured, and the conduction offsets on 40, many of them derived from measured gaps. They were 0.91 and 0.93 eV off (root mean square). Half of the valence offsets were within 0.38 eV, but 19 missed by over 1 eV, and the worst by 3.9 eV. Sorted afterwards, those with a face that is said to be made neutral by a partly filled plane, or with a warning of a field, did no better than predicting no change, and those with a gap of over 6 eV were about 1.2 eV off. The work and the dipole are unchecked. About a fifth of the library was added after this comparison: most of its magnets, ordered alloys and semimetals, every crystal of over 24 atoms, and those with Pr, Nd or a noble gas.", "properties": {"valence offset": {"bar": "missed, with a mean error in a change of 0.92 eV, against a bar of 0.35 and 1.76 for predicting no change", "least_change_taken_as_resolved": "0.95 eV"}, "conduction offset": {"bar": "missed, with a mean error in a change of 0.70 eV, against a bar of 0.35 and 1.42 for predicting no change", "least_change_taken_as_resolved": "0.95 eV"}}}, "warnings": ["Nothing tests how far the two crystals would react in time, or whether this interface could be grown. Other faces, endings or oxygen contents can give very different values."], "caution": "Some of these results are doubtful; see the notes after them.", "substrate": {"formula": "CaIn2P2", "space_group": "P6_3/mmc", "lattice_lengths_A": [4.036, 4.036, 17.422], "face": "(0001)", "cells_in_the_ending": 1, "outer_planes_before_relaxing": "In, P at 1.2 Å, Ca at 3.0 Å", "on_the_relaxed_bare_face": "each element's outermost atom lies at a depth of 0.0 Å for In, 1.6 Å for P and 3.5 Å for Ca", "hse06_gap_eV": 1.14, "r2scan_rvv10_gap_without_spin_orbit_coupling_eV": 0.86, "spin_orbit_coupling_included": true, "bare_ionisation_energy_eV": 4.48, "bare_electron_affinity_eV": 3.34}, "film": {"formula": "La3TaO7", "space_group": "Cmcm", "lattice_lengths_A": [11.17, 7.529, 7.749], "face": "(110)", "cells_in_the_ending": 1, "outer_planes_before_relaxing": "O, La at 0.7 Å, La at 1.1 Å, O₃ at 1.8 Å (the cut goes through a plane of La₂, and leaves it partly filled, with La)", "on_the_relaxed_bare_face": "each element's outermost atom lies at a depth of 0.0 Å for O, 1.0 Å for La and 3.8 Å for Ta", "note": "The lattice lengths are the unstrained crystal's, and the bare levels the strained film's.", "hse06_gap_eV": 4.93, "r2scan_rvv10_gap_without_spin_orbit_coupling_eV": 3.94, "spin_orbit_coupling_included": true, "bare_ionisation_energy_eV": 5.75, "bare_electron_affinity_eV": 0.83}, "fit": "1 cell of La₃TaO₇(110) on 4 of CaIn₂P₂(0001), with [1-10] along [1-100], in 56.4 Å² and 126 atoms; the film is strained by +4.2% and +3.8% in the plane and −3.1% along its normal", "values": {"valence_offset_eV": -2.12, "conduction_offset_eV": 1.67, "work_of_separation_J_per_m2": 0.91, "shortest_distance_across_A": 2.03, "interface_dipole_eV": -0.84, "alignment": "straddling (type I), with the lower conduction edge in CaIn₂P₂ and the higher valence edge in CaIn₂P₂"}, "standard_errors": {"valence_offset_eV": 0.46, "conduction_offset_eV": 0.46, "interface_dipole_eV": 0.79, "shortest_distance_across_A": 0.04}, "definitions": {"valence_offset_eV": "The film's valence edge less the substrate's.", "conduction_offset_eV": "The film's conduction edge less the substrate's.", "work_of_separation_J_per_m2": "The energy to part the interface into two relaxed slabs, with the film still strained.", "shortest_distance_across_A": "The shortest distance between an atom of the substrate and one of the film.", "interface_dipole_eV": "How far joining raises the film's levels against the substrate's, from where a common vacuum level puts them.", "standard_errors": "Rough allowances for tied endings, a field in a slab, charge in r²SCAN's bands or a semimetal's gap on the k-mesh. They aren't statistical, and leave out the method's own error."}, "search": ["the learned potential PET-MAD, with D3's dispersion, relaxed 48 placings of 3 pairs of endings, and has a work of separation of 1.15 J/m² for this one", "CaIn₂P₂ ends, before relaxing and in one cell of its face, in In, P at 1.2 Å, Ca at 3.0 Å", "La₃TaO₇ ends, before relaxing and in one cell of its face, in O, La at 0.7 Å, La at 1.1 Å, O₃ at 1.8 Å (the cut goes through a plane of La₂, and leaves it partly filled, with La)"], "other_endings": ["in the same DFT with La₃TaO₇ ending in La, LaO at 0.6 Å, O₃ at 1.1 Å, LaO₃ at 2.8 Å (the cut goes through a plane of La₂, and leaves it partly filled, with La), which ranks 0.01 J/m² behind: valence offset −3.03 eV, conduction offset +0.75 eV, dipole −2.42 eV and work of separation 0.91 J/m², with a bare ionisation energy of 5.09 eV for La₃TaO₇ and O–In nearest across (its joined cell's furthest atom, of O, moved 0.82 Å; less sure, for next to no gap in the joined cell and states deep in a bare slab's gap)", "in the same DFT with La₃TaO₇ ending in O, La at 0.5 Å, La at 1.0 Å, O at 1.6 Å (the cut goes through a plane of O₃, and leaves it partly filled, with O), which ranks 0.06 J/m² behind: valence offset −2.01 eV, conduction offset +1.77 eV, dipole −1.18 eV and work of separation 1.00 J/m², with a bare ionisation energy of 5.31 eV for La₃TaO₇ and O–In nearest across (its joined cell's furthest atom, of O, moved 0.53 Å; less sure, for a field in a slab, next to no gap in the joined cell and states deep in a bare slab's gap)", "another pair of endings ties with the first, in this ranking or in the potential's alone, so its values could have come first"], "bonding": "shortest distance across 2.03 Å (O–In, the film's atom first); contacts within 1.17 times their covalent radii and 0.7 Å of both atoms' shortest: O–In 1.8 per nm² at 2.03 Å, La–In 7.1 per nm² at 3.47–3.91 Å", "structure": {"cell_A": [[0.0, 6.99, 0.0], [-8.071, 0.0, 0.0], [0.0, 0.0, 60.48]], "symbols": "In P Ca P In In P Ca P In In P Ca P In In P Ca P In In P Ca P In In P Ca P In In P Ca P In In P Ca P In In P Ca P In In P Ca P In In P Ca P In In P Ca P In O La La O O O O O O La Ta Ta La O O O O O O O La La La La O O O O O O O La Ta Ta La O O O O O O O La La La La O O O O O O O La Ta Ta La O O O O O O La La O", "substrate_atoms": 60, "positions_from_the_learned_potential_A": [[-2.02, 1.16, 7.92], [-4.03, 2.33, 9.17], [-4.03, 0.0, 10.9], [-2.02, 1.16, 12.72], [-4.04, 2.33, 13.89], [-4.04, 2.33, 16.67], [-2.02, 1.16, 17.85], [-4.04, -0.0, 19.64], [-4.04, 2.33, 21.43], [-2.02, 1.16, 22.6], [-2.02, 1.16, 25.38], [-4.04, 2.33, 26.56], [-4.01, 6.98, 28.42], [-2.08, 1.13, 30.16], [-4.12, 2.4, 31.54], [-4.04, 4.66, 7.92], [-6.05, 5.83, 9.17], [-6.05, 3.5, 10.9], [-4.04, 4.66, 12.72], [-6.05, 5.82, 13.89], [-6.05, 5.82, 16.67], [-4.04, 4.66, 17.85], [-6.05, 3.49, 19.64], [-6.05, 5.82, 21.43], [-4.04, 4.66, 22.6], [-4.04, 4.66, 25.38], [-6.05, 5.82, 26.56], [-6.02, 3.53, 28.4], [-4.06, 4.66, 30.1], [-6.0, 5.87, 31.47], [-6.05, 1.16, 7.92], [-8.07, 2.33, 9.17], [-8.07, 0.0, 10.9], [-6.05, 1.16, 12.72], [0.0, 2.33, 13.89], [0.0, 2.33, 16.67], [-6.05, 1.16, 17.85], [0.0, 0.0, 19.64], [0.0, 2.33, 21.43], [-6.05, 1.16, 22.6], [-6.05, 1.16, 25.38], [0.0, 2.33, 26.56], [-0.02, 6.97, 28.41], [-5.99, 1.15, 30.07], [-8.04, 2.32, 30.95], [-0.0, 4.66, 7.92], [-2.02, 5.83, 9.17], [-2.02, 3.5, 10.9], [0.0, 4.66, 12.72], [-2.02, 5.82, 13.89], [-2.02, 5.82, 16.67], [0.0, 4.66, 17.85], [-2.02, 3.49, 19.64], [-2.02, 5.82, 21.43], [0.0, 4.66, 22.6], [0.0, 4.66, 25.38], [-2.02, 5.82, 26.56], [-2.06, 3.5, 28.43], [-0.01, 4.71, 30.11], [-2.09, 5.76, 31.47], [-4.33, 5.84, 52.56], [-5.78, 0.0, 51.62], [-3.84, 4.07, 51.34], [-4.5, 1.78, 50.99], [-1.71, 4.44, 50.51], [-6.02, 4.78, 50.65], [-3.88, 5.39, 49.09], [-1.57, 0.09, 48.96], [-6.18, 0.08, 49.15], [-8.03, 2.22, 48.94], [-5.98, 5.11, 48.73], [-1.92, 5.2, 48.77], [-3.87, 1.36, 48.74], [-2.08, 3.03, 48.28], [-5.76, 3.15, 48.35], [-7.92, 4.87, 48.42], [-2.09, 5.33, 46.8], [-5.71, 5.45, 46.82], [-7.92, 1.78, 46.82], [-3.93, 1.55, 46.42], [-7.97, 6.38, 46.23], [-5.95, 2.91, 45.81], [-1.92, 2.9, 45.8], [-3.94, 6.4, 45.38], [-7.97, 4.25, 45.18], [-3.94, 4.06, 44.91], [-1.69, 0.38, 44.71], [-6.17, 0.36, 44.71], [-3.94, 0.94, 43.1], [-1.72, 2.7, 43.13], [-6.17, 2.69, 43.14], [-7.97, 4.66, 42.91], [-5.95, 0.72, 42.78], [-1.91, 0.72, 42.78], [-3.93, 3.77, 42.65], [-2.11, 5.73, 42.41], [-5.73, 5.74, 42.41], [-7.97, 0.51, 42.45], [-2.14, 1.06, 40.84], [-5.74, 1.06, 40.84], [-7.96, 4.36, 40.64], [-3.93, 4.17, 40.37], [-7.97, 2.02, 40.18], [-5.95, 5.53, 39.76], [-1.92, 5.52, 39.75], [-3.94, 2.04, 39.33], [-8.03, 6.91, 39.11], [-3.89, 6.64, 38.76], [-1.68, 2.95, 38.72], [-6.11, 3.11, 38.79], [-3.89, 3.57, 37.12], [-1.76, 5.26, 37.2], [-6.12, 5.41, 37.33], [-7.89, 0.17, 36.82], [-5.99, 3.24, 36.8], [-1.95, 3.31, 36.81], [-4.01, 6.19, 36.62], [-2.21, 1.34, 36.39], [-5.6, 1.36, 36.64], [-7.91, 2.94, 36.55], [-1.86, 3.59, 34.89], [-5.8, 4.06, 35.11], [-0.42, 6.64, 34.69], [-7.83, 4.48, 34.1], [-1.78, 1.36, 33.95], [-0.09, 2.44, 33.01]], "relaxed_positions_A": [[-2.02, 1.16, 7.92], [-4.03, 2.33, 9.17], [-4.03, 0.0, 10.9], [-2.02, 1.16, 12.72], [-4.04, 2.33, 13.89], [-4.04, 2.33, 16.67], [-2.02, 1.16, 17.85], [-4.04, 0.0, 19.64], [-4.04, 2.33, 21.43], [-2.02, 1.16, 22.6], [-2.02, 1.16, 25.38], [-4.04, 2.33, 26.56], [-4.02, 6.99, 28.37], [-2.07, 1.14, 30.11], [-4.14, 2.36, 31.64], [-4.04, 4.66, 7.92], [-6.05, 5.83, 9.17], [-6.05, 3.5, 10.9], [-4.04, 4.66, 12.72], [-6.05, 5.82, 13.89], [-6.05, 5.82, 16.67], [-4.04, 4.66, 17.85], [-6.05, 3.49, 19.64], [-6.05, 5.82, 21.43], [-4.04, 4.66, 22.6], [-4.04, 4.66, 25.38], [-6.05, 5.82, 26.56], [-6.02, 3.5, 28.36], [-4.05, 4.65, 30.14], [-6.0, 5.87, 31.36], [-6.05, 1.16, 7.92], [-8.07, 2.33, 9.17], [-8.07, 0.0, 10.9], [-6.05, 1.16, 12.72], [0.0, 2.33, 13.89], [0.0, 2.33, 16.67], [-6.05, 1.16, 17.85], [0.0, 0.0, 19.64], [0.0, 2.33, 21.43], [-6.05, 1.16, 22.6], [-6.05, 1.16, 25.38], [0.0, 2.33, 26.56], [-0.0, 6.98, 28.35], [-5.99, 1.15, 30.05], [-8.04, 2.29, 30.97], [-0.0, 4.66, 7.92], [-2.02, 5.83, 9.17], [-2.02, 3.5, 10.9], [0.0, 4.66, 12.72], [-2.02, 5.82, 13.89], [-2.02, 5.82, 16.67], [0.0, 4.66, 17.85], [-2.02, 3.49, 19.64], [-2.02, 5.82, 21.43], [0.0, 4.66, 22.6], [0.0, 4.66, 25.38], [-2.02, 5.82, 26.56], [-2.06, 3.49, 28.38], [0.01, 4.72, 30.14], [-2.06, 5.79, 31.32], [-4.34, 5.87, 52.61], [-5.79, 0.02, 51.67], [-3.85, 4.09, 51.39], [-4.51, 1.8, 51.03], [-1.72, 4.46, 50.56], [-6.03, 4.8, 50.69], [-3.89, 5.41, 49.14], [-1.59, 0.11, 49.01], [-6.19, 0.1, 49.19], [-8.04, 2.24, 48.99], [-5.99, 5.14, 48.77], [-1.93, 5.22, 48.82], [-3.88, 1.38, 48.79], [-2.09, 3.05, 48.33], [-5.77, 3.17, 48.4], [-7.93, 4.89, 48.47], [-2.1, 5.35, 46.85], [-5.72, 5.47, 46.87], [-7.93, 1.8, 46.87], [-3.94, 1.57, 46.47], [-7.98, 6.41, 46.27], [-5.96, 2.93, 45.85], [-1.93, 2.92, 45.85], [-3.95, 6.43, 45.42], [-7.98, 4.27, 45.23], [-3.95, 4.08, 44.96], [-1.71, 0.4, 44.75], [-6.18, 0.38, 44.75], [-3.95, 0.96, 43.15], [-1.73, 2.72, 43.18], [-6.18, 2.71, 43.19], [-7.98, 4.68, 42.95], [-5.96, 0.74, 42.82], [-1.93, 0.74, 42.82], [-3.94, 3.79, 42.69], [-2.12, 5.75, 42.46], [-5.74, 5.76, 42.45], [-7.98, 0.54, 42.49], [-2.16, 1.08, 40.89], [-5.75, 1.09, 40.89], [-7.97, 4.38, 40.69], [-3.94, 4.19, 40.42], [-7.98, 2.04, 40.22], [-5.96, 5.55, 39.8], [-1.93, 5.54, 39.8], [-3.95, 2.06, 39.38], [-8.04, 6.94, 39.12], [-3.9, 6.67, 38.79], [-1.68, 2.96, 38.73], [-6.13, 3.14, 38.81], [-3.89, 3.58, 37.13], [-1.75, 5.28, 37.18], [-6.16, 5.42, 37.35], [-7.92, 0.2, 36.86], [-5.99, 3.27, 36.84], [-1.97, 3.35, 36.84], [-4.07, 6.25, 36.65], [-2.19, 1.36, 36.39], [-5.62, 1.38, 36.67], [-7.92, 3.0, 36.52], [-1.89, 3.59, 34.89], [-5.77, 4.09, 35.13], [-0.39, 6.67, 34.64], [-7.85, 4.47, 34.21], [-1.8, 1.39, 34.01], [-0.12, 2.48, 32.99]], "largest_force_eV_per_A": 0.05}, "notes_on_the_results": {"warnings": ["Alone, the slab of CaIn₂P₂ has states deep in its gap, as a face that isn't fully reconstructed does. Its bare levels, the dipole and the work may therefore be far from a real surface's, and so may the line-up where the crystals hardly bond.", "In the slab of La₃TaO₇, the elements' potentials have shifted from the bulk's by amounts that differ by 0.32 eV, and their mean places its edges.", "La₃TaO₇'s bare levels, and so the dipole, are those of its partly filled plane, and may be far from a real surface's. So may the line-up, where the crystals hardly bond.", "The joined cell has next to no gap in r²SCAN, so the offsets depend on how the states there are filled."]}, "run_times": ["structure search with the learned potential PET-MAD and D3 (126 atoms): 287 s on 16 vCPUs (AMD EPYC).", "r²SCAN+rVV10 potentials and edges of a bulk crystal in our DFT code, 2 runs (10 to 22 atoms): 7 to 14 s each on 16 vCPUs (AMD EPYC, Intel Xeon).", "HSE06 band edges of a bulk crystal in our DFT code (10 atoms): 13 s on 16 vCPUs (Intel Xeon).", "HSE06 band edges of a bulk crystal in our DFT code (22 atoms): 7 s on 60 vCPUs (AMD EPYC).", "r²SCAN+rVV10 relaxation of a slab in our DFT code, 6 runs (60 to 126 atoms): 41 to 1,150 s each on 16 vCPUs (AMD EPYC, Intel Xeon).", "r²SCAN+rVV10 single point of a slab in our DFT code, 7 runs (60 to 126 atoms): 48 to 318 s each on 16 vCPUs (AMD EPYC, Intel Xeon).", "r²SCAN+rVV10 relaxation of a slab in our DFT code (126 atoms): 1,948 s on 16 vCPUs (AMD EPYC)."]}